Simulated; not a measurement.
{"material": "Pnma GeSe(100) on Fm-3m BaF₂(111)", "family": "junctions of semiconductors and insulators", "design": {"substrate": "BaF2", "film": "GeSe", "fit": 1}, "method": "One abrupt interface between two stoichiometric slabs in vacuum, at 0 K, with the film strained to the substrate. Each crystal was relaxed beforehand in r²SCAN+rVV10 in VASP. The learned potential PET-MAD ranked its faces and endings, and with D3 chose the arrangement, and but for a ferromagnet set the film's thinning and inner displacements and each slab's far face, which DFT holds as they are. r²SCAN+rVV10 in our DFT code (PAW, 480 eV, dipole correction) relaxed up to 6 Å on each side of the interface, and the same atoms of each slab alone, for up to three pairs of endings. The values are those of the pair with the highest work of separation less what its two cuts cost in the potential. Band edges are those of the unstrained bulk crystals in HSE06, plus any spin–orbit shift from r²SCAN in VASP, lined up by the atoms' potentials in each slab's middle, and followed to the interface along any field there.", "check_against_measurements": {"summary": "The valence offsets were compared with published measurements on 103 pairs, whatever face was measured, and the conduction offsets on 40, many of them derived from measured gaps. They were 0.91 and 0.93 eV off (root mean square). Half of the valence offsets were within 0.38 eV, but 19 missed by over 1 eV, and the worst by 3.9 eV. Sorted afterwards, those with a face that is said to be made neutral by a partly filled plane, or with a warning of a field, did no better than predicting no change, and those with a gap of over 6 eV were about 1.2 eV off. The work and the dipole are unchecked. About a fifth of the library was added after this comparison: most of its magnets, ordered alloys and semimetals, every crystal of over 24 atoms, and those with Pr, Nd or a noble gas.", "properties": {"valence offset": {"bar": "missed, with a mean error in a change of 0.92 eV, against a bar of 0.35 and 1.76 for predicting no change", "least_change_taken_as_resolved": "0.95 eV"}, "conduction offset": {"bar": "missed, with a mean error in a change of 0.70 eV, against a bar of 0.35 and 1.42 for predicting no change", "least_change_taken_as_resolved": "0.95 eV"}}}, "known_limit": "Our DFT code often warns that a k-mesh, which is shifted off Γ, lacks the crystal's symmetry. For 107 bulk crystals with that warning, the HSE06 gaps were within 0.1 eV of VASP's. Its effect on the slabs is untested.", "warnings": ["Nothing tests whether the two crystals would react, or whether this interface could be grown. Other faces, endings or oxygen contents can give very different values."], "substrate": {"formula": "BaF2", "space_group": "Fm-3m", "lattice_lengths_A": [6.155, 6.155, 6.155], "face": "(111)", "cells_in_the_ending": 1, "outer_planes_before_relaxing": "F, Ba at 0.9 Å, F at 1.8 Å", "hse06_gap_eV": 8.84, "spin_orbit_coupling_included": true, "bare_ionisation_energy_eV": 8.92, "bare_electron_affinity_eV": 0.09}, "film": {"formula": "GeSe", "space_group": "Pnma", "lattice_lengths_A": [10.904, 3.785, 4.571], "face": "(100)", "cells_in_the_ending": 1, "outer_planes_before_relaxing": "GeSe, GeSe at 2.6 Å", "hse06_gap_eV": 1.33, "spin_orbit_coupling_included": true, "bare_ionisation_energy_eV": 4.85, "bare_electron_affinity_eV": 3.52}, "fit": "2 cells of GeSe(100) on 2 of BaF₂(111), with [001] along [10-1], in 32.8 Å² and 76 atoms; the film is strained by −0.4% and −4.8% in the plane and +1.3% along its normal", "values": {"valence_offset_eV": 4.52, "conduction_offset_eV": -2.99, "work_of_separation_J_per_m2": 0.34, "shortest_distance_across_A": 2.61, "interface_dipole_eV": 0.45, "alignment": "straddling (type I), with the lower conduction edge in GeSe and the higher valence edge in GeSe"}, "standard_errors": {}, "definitions": {"valence_offset_eV": "The film's valence edge less the substrate's.", "conduction_offset_eV": "The film's conduction edge less the substrate's.", "work_of_separation_J_per_m2": "The energy to part the interface into two relaxed slabs, with the film still strained.", "shortest_distance_across_A": "The shortest distance between an atom of the substrate and one of the film.", "interface_dipole_eV": "How far joining raises the film's levels against the substrate's, from where a common vacuum level puts them."}, "search": ["the learned potential PET-MAD, with D3's dispersion, relaxed 32 placings, and has a work of separation of 0.39 J/m² for this one", "BaF₂ ends, before relaxing and in one cell of its face, in F, Ba at 0.9 Å, F at 1.8 Å", "GeSe ends, before relaxing and in one cell of its face, in GeSe, GeSe at 2.6 Å"], "other_endings": [], "bonding": "shortest distance across 2.61 Å (Ge–F, the film's atom first); contacts within 1.17 times their covalent radii and 0.7 Å of both atoms' shortest: Se–Ba 3.0 per nm² at 3.65 Å, Ge–Ba 3.0 per nm² at 3.71 Å", "structure": {"cell_A": [[4.352, 0.0, 0.0], [0.0, 7.539, 0.0], [0.0, 0.0, 60.48]], "symbols": "F Ba F F Ba F F Ba F F Ba F F Ba F F Ba F F Ba F F Ba F F Ba F F Ba F F Ba F F Ba F Ge Se Se Ge Ge Se Se Ge Ge Se Se Ge Ge Se Se Ge Ge Se Se Ge Ge Se Se Ge Ge Se Se Ge Ge Se Se Ge Ge Se Se Ge Ge Se Se Ge", "substrate_atoms": 36, "positions_from_the_learned_potential_A": [[0.0, 7.54, 6.73], [2.17, 1.25, 7.55], [4.35, 2.51, 8.46], [2.18, 1.26, 10.19], [4.35, 2.51, 11.1], [0.0, 0.0, 12.01], [0.0, 2.51, 13.78], [0.0, 0.0, 14.67], [2.18, 1.26, 15.56], [0.0, 0.0, 17.34], [2.18, 1.26, 18.22], [0.0, 2.51, 19.11], [2.18, 1.26, 20.89], [0.0, 2.51, 21.77], [4.35, 0.0, 22.71], [0.01, 2.56, 24.44], [4.33, 0.01, 25.32], [2.14, 1.26, 26.03], [2.18, 3.77, 6.73], [4.35, 5.02, 7.55], [2.18, 6.28, 8.46], [0.0, 5.03, 10.19], [2.17, 6.28, 11.1], [2.18, 3.77, 12.01], [2.18, 6.28, 13.78], [2.18, 3.77, 14.67], [0.0, 5.03, 15.56], [2.18, 3.77, 17.34], [0.0, 5.03, 18.22], [2.18, 6.28, 19.11], [0.0, 5.03, 20.89], [2.17, 6.28, 21.77], [2.18, 3.77, 22.7], [2.17, 6.25, 24.45], [2.19, 3.75, 25.34], [0.05, 5.04, 26.32], [2.11, 3.23, 53.75], [3.83, 1.34, 53.59], [1.67, 3.23, 51.26], [4.3, 1.34, 51.09], [3.32, 3.25, 48.19], [1.62, 1.36, 47.94], [3.8, 3.24, 45.66], [1.15, 1.36, 45.42], [2.09, 3.22, 42.67], [3.79, 1.35, 42.42], [1.61, 3.23, 40.14], [4.27, 1.34, 39.89], [3.32, 3.25, 37.15], [1.62, 1.36, 36.9], [3.8, 3.24, 34.62], [1.15, 1.36, 34.37], [2.24, 3.24, 31.44], [3.95, 1.33, 31.23], [1.76, 3.24, 28.89], [0.07, 1.35, 28.76], [2.11, 7.0, 53.75], [3.83, 5.11, 53.59], [1.67, 7.0, 51.26], [4.3, 5.11, 51.09], [3.32, 7.02, 48.19], [1.62, 5.13, 47.94], [3.8, 7.01, 45.66], [1.15, 5.13, 45.42], [2.09, 6.99, 42.67], [3.79, 5.11, 42.42], [1.61, 7.0, 40.14], [4.27, 5.11, 39.89], [3.32, 7.02, 37.15], [1.62, 5.13, 36.9], [3.8, 7.01, 34.62], [1.15, 5.13, 34.37], [2.22, 6.97, 31.4], [3.95, 5.1, 31.36], [1.77, 6.97, 28.85], [4.32, 5.1, 28.73]], "relaxed_positions_A": [[0.0, 7.54, 6.73], [2.17, 1.25, 7.55], [4.35, 2.51, 8.46], [2.18, 1.26, 10.19], [4.35, 2.51, 11.1], [0.0, 0.0, 12.01], [0.0, 2.51, 13.78], [0.0, 0.0, 14.67], [2.18, 1.26, 15.56], [0.0, 0.0, 17.34], [2.18, 1.26, 18.22], [0.0, 2.51, 19.11], [2.18, 1.26, 20.89], [0.0, 2.51, 21.78], [4.35, -0.0, 22.7], [0.01, 2.53, 24.43], [4.33, 0.0, 25.33], [2.14, 1.25, 26.03], [2.18, 3.77, 6.73], [4.35, 5.02, 7.55], [2.18, 6.28, 8.46], [0.0, 5.03, 10.19], [2.17, 6.28, 11.1], [2.18, 3.77, 12.01], [2.18, 6.28, 13.78], [2.18, 3.77, 14.67], [0.0, 5.03, 15.56], [2.18, 3.77, 17.34], [0.0, 5.03, 18.22], [2.18, 6.28, 19.11], [0.0, 5.03, 20.89], [2.17, 6.28, 21.79], [2.18, 3.77, 22.69], [2.17, 6.25, 24.43], [2.2, 3.75, 25.34], [0.04, 5.02, 26.21], [2.22, 3.21, 53.67], [3.95, 1.33, 53.5], [1.78, 3.22, 51.17], [4.41, 1.33, 51.0], [3.43, 3.23, 48.1], [1.73, 1.34, 47.85], [3.91, 3.23, 45.57], [1.26, 1.35, 45.33], [2.2, 3.21, 42.58], [3.9, 1.33, 42.33], [1.72, 3.22, 40.05], [4.38, 1.33, 39.8], [3.43, 3.23, 37.06], [1.73, 1.34, 36.81], [3.91, 3.23, 34.53], [1.26, 1.35, 34.28], [2.21, 3.25, 31.46], [3.92, 1.35, 31.23], [1.74, 3.26, 28.93], [0.05, 1.37, 28.77], [2.22, 6.98, 53.67], [3.95, 5.1, 53.5], [1.78, 6.98, 51.17], [4.41, 5.1, 51.0], [3.43, 7.0, 48.1], [1.73, 5.11, 47.85], [3.91, 6.99, 45.57], [1.26, 5.12, 45.33], [2.2, 6.98, 42.58], [3.9, 5.1, 42.33], [1.72, 6.99, 40.05], [4.38, 5.1, 39.8], [3.43, 7.0, 37.06], [1.73, 5.11, 36.81], [3.91, 6.99, 34.53], [1.26, 5.12, 34.28], [2.19, 7.0, 31.42], [3.94, 5.13, 31.37], [1.75, 6.99, 28.89], [4.31, 5.12, 28.82]], "largest_force_eV_per_A": 0.017}, "run_times": ["structure search with the learned potential PET-MAD and D3 (76 atoms): 152 s on 16 vCPUs (AMD EPYC).", "r²SCAN+rVV10 potentials and edges of a bulk crystal in our DFT code, 2 runs (3 to 8 atoms): 7 to 10 s each on 16 vCPUs (AMD EPYC).", "HSE06 band edges of a bulk crystal in our DFT code, 2 runs (3 to 8 atoms): 6 to 10 s each on 16 vCPUs (AMD EPYC).", "r²SCAN+rVV10 relaxation of a slab in our DFT code, 3 runs (36 to 76 atoms): 17 to 230 s each on 16 vCPUs (AMD EPYC, Intel Xeon).", "r²SCAN+rVV10 single point of a slab in our DFT code, 3 runs (36 to 76 atoms): 42 to 176 s each on 16 vCPUs (AMD EPYC)."]}